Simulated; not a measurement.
{"series": "Reactions with HF in the gas: addition, by its H–F, at a precursor's O", "what_changes": "the precursor, which may be a fragment of one or the product of its earlier exchanges, and may never have been made", "about": "These values are gathered from the members' own records, and the series may have further members that aren't given here. A pair of members is compared in the methods that have both. The methods disagree on it if two put it in opposite orders, each by more than any stated margin, and it's otherwise too close to tell if one is within that margin. Signs are counted likewise. A percentage is null where the mean size is within the margin. Agreement between methods doesn't show that they're right.", "quantities": [{"quantity": "the reaction's enthalpy at 298 K, in kJ/mol", "methods_and_checks": ["Single points in def2-TZVPD in PySCF, on ωB97X-D3(BJ) structures (or in a few cases ωB97X-V's) that the learned potential OrbMol-v2 proposed, with harmonic thermal terms. Each is one reaction of free molecules in the gas, which was listed by rule, and the pair may react faster in another way. Against measurements on small molecules, ωB97M-V missed three of our five marks. Its reaction enthalpies are off by 7 kJ/mol on average (8%) in 27 cases with no transition metal, which passed, and by 20 (24%) in 14 with one, which missed. Its 16 rates of abstraction are off threefold on average, which passed. Its 12 other rates are off twentyfold, and their changes between like cases by 106%, which missed. The worst are its only two of transition metals: Ti(NMe2)4 with NH3 is ten million times too slow, for no known reason, and Fe(CO)4 with H2, which changes spin, 20,000 times too fast. Its 20 activation energies are off by 7 kJ/mol (42%), which missed. In that order CCSD(T), which lacks that Ti case, is off by 6%, 16%, elevenfold, eightfold and 21%. Four more cases have no calculated rate. Nearly all the rates are of silanes and germanes, and none is of Mo, W, Ru, Rh or Ir, nor of an exchange between centres, a silylation, an addition to an oxo or a transfer of O."], "members": [{"member": "MoO2Br2 + HF → MoO(OH)Br2F", "note": "Its own record has doubts.", "ωB97M-V": -10.5, "PW6B95-D3(BJ)": -8.3, "PBE0-D3(BJ)": -9.7, "r²SCAN-D4": -25.9}, {"member": "MoO2Cl2 + HF → MoO(OH)Cl2F", "note": "Its own record has doubts.", "ωB97M-V": -11.8, "PW6B95-D3(BJ)": -9.9, "PBE0-D3(BJ)": -11.4, "r²SCAN-D4": -28.0}, {"member": "MoOCl4 + HF → Mo(OH)Cl4F", "note": "Its own record has doubts.", "ωB97M-V": 65.5, "PW6B95-D3(BJ)": 54.2, "PBE0-D3(BJ)": 54.3, "r²SCAN-D4": 26.8}, {"member": "OsO4 + HF → OsO3(OH)F", "note": "Its own record has doubts.", "ωB97M-V": 54.3, "PW6B95-D3(BJ)": 56.2, "PBE0-D3(BJ)": 56.0, "r²SCAN-D4": 40.6}, {"member": "RuO4 + HF → RuO3(OH)F", "note": "Its own record has doubts.", "ωB97M-V": 84.9, "PW6B95-D3(BJ)": 86.5, "PBE0-D3(BJ)": 87.1, "r²SCAN-D4": 68.1}, {"member": "RuOF4 + HF → Ru(OH)F5 (Ru(OH)F5 as a triplet)", "note": "Its own record has doubts.", "ωB97M-V": 82.2, "PW6B95-D3(BJ)": 76.0, "PBE0-D3(BJ)": 64.0, "r²SCAN-D4": 24.2}, {"member": "WO2Cl2 + HF → WO(OH)Cl2F", "note": "Its own record has doubts.", "ωB97M-V": -67.0, "PW6B95-D3(BJ)": -62.5, "PBE0-D3(BJ)": -63.1, "r²SCAN-D4": -74.9}, {"member": "WOCl4 + HF → W(OH)Cl4F", "note": "Its own record has doubts.", "ωB97M-V": 0.6, "PW6B95-D3(BJ)": -4.3, "PBE0-D3(BJ)": -3.5, "r²SCAN-D4": -23.6}, {"member": "WOF4 + HF → W(OH)F5", "note": "Its own record has doubts.", "ωB97M-V": -42.7, "PW6B95-D3(BJ)": -41.2, "PBE0-D3(BJ)": -40.7, "r²SCAN-D4": -58.0}], "agreement": {"margin": 4.0, "all methods": {"on_each_member's_sign": {"agree": 8, "disagree": 0, "too_close_to_tell": 1}, "on_each_pair's_order": {"agree": 30, "disagree": 2, "too_close_to_tell": 4}}, "PW6B95-D3(BJ) against ωB97M-V": {"on_each_member's_sign": {"agree": 8, "disagree": 0, "too_close_to_tell": 1}, "on_each_pair's_order": {"agree": 32, "disagree": 0, "too_close_to_tell": 4}, "mean_difference": -0.978, "mean_absolute_difference_as_percent_of_the_mean_size": 8.6, "mean_absolute_difference_in_changes_between_members_as_percent_of_their_mean_size": 8.5}, "PBE0-D3(BJ) against ωB97M-V": {"on_each_member's_sign": {"agree": 8, "disagree": 0, "too_close_to_tell": 1}, "on_each_pair's_order": {"agree": 33, "disagree": 0, "too_close_to_tell": 3}, "mean_difference": -2.5, "mean_absolute_difference_as_percent_of_the_mean_size": 10.6, "mean_absolute_difference_in_changes_between_members_as_percent_of_their_mean_size": 11.8}, "r²SCAN-D4 against ωB97M-V": {"on_each_member's_sign": {"agree": 8, "disagree": 0, "too_close_to_tell": 1}, "on_each_pair's_order": {"agree": 30, "disagree": 2, "too_close_to_tell": 4}, "mean_difference": -22.9, "mean_absolute_difference_as_percent_of_the_mean_size": 49.2, "mean_absolute_difference_in_changes_between_members_as_percent_of_their_mean_size": 24.5}}}, {"quantity": "the enthalpy of the fastest path's highest saddle over the free reactants at 298 K, in kJ/mol", "methods_and_checks": ["Single points in def2-TZVPD in PySCF, on ωB97X-D3(BJ) structures (or in a few cases ωB97X-V's) that the learned potential OrbMol-v2 proposed, with harmonic thermal terms. Each is one reaction of free molecules in the gas, which was listed by rule, and the pair may react faster in another way. Against measurements on small molecules, ωB97M-V missed three of our five marks. Its reaction enthalpies are off by 7 kJ/mol on average (8%) in 27 cases with no transition metal, which passed, and by 20 (24%) in 14 with one, which missed. Its 16 rates of abstraction are off threefold on average, which passed. Its 12 other rates are off twentyfold, and their changes between like cases by 106%, which missed. The worst are its only two of transition metals: Ti(NMe2)4 with NH3 is ten million times too slow, for no known reason, and Fe(CO)4 with H2, which changes spin, 20,000 times too fast. Its 20 activation energies are off by 7 kJ/mol (42%), which missed. In that order CCSD(T), which lacks that Ti case, is off by 6%, 16%, elevenfold, eightfold and 21%. Four more cases have no calculated rate. Nearly all the rates are of silanes and germanes, and none is of Mo, W, Ru, Rh or Ir, nor of an exchange between centres, a silylation, an addition to an oxo or a transfer of O."], "members": [{"member": "MoO2Br2 + HF → MoO(OH)Br2F", "note": "Its own record has doubts.", "ωB97M-V": 56.7, "PW6B95-D3(BJ)": 55.4, "PBE0-D3(BJ)": 52.8, "r²SCAN-D4": 37.9}, {"member": "MoO2Cl2 + HF → MoO(OH)Cl2F", "note": "Its own record has doubts.", "ωB97M-V": 56.4, "PW6B95-D3(BJ)": 56.5, "PBE0-D3(BJ)": 53.2, "r²SCAN-D4": 38.2}, {"member": "MoOCl4 + HF → Mo(OH)Cl4F", "note": "Its own record has doubts.", "ωB97M-V": 110.8, "PW6B95-D3(BJ)": 100.9, "PBE0-D3(BJ)": 98.5, "r²SCAN-D4": 74.2}, {"member": "OsO4 + HF → OsO3(OH)F", "note": "Its own record has doubts.", "ωB97M-V": 84.0, "PW6B95-D3(BJ)": 86.1, "PBE0-D3(BJ)": 82.1, "r²SCAN-D4": 66.6}, {"member": "RuO4 + HF → RuO3(OH)F", "note": "Its own record has doubts.", "ωB97M-V": 102.0, "PW6B95-D3(BJ)": 103.5, "PBE0-D3(BJ)": 100.5, "r²SCAN-D4": 82.1}, {"member": "RuOF4 + HF → Ru(OH)F5 (Ru(OH)F5 as a triplet)", "note": "Its own record has doubts.", "ωB97M-V": 122.7, "PW6B95-D3(BJ)": 122.8, "PBE0-D3(BJ)": 106.2, "r²SCAN-D4": 83.3}, {"member": "WO2Cl2 + HF → WO(OH)Cl2F", "note": "Its own record has doubts.", "ωB97M-V": 24.4, "PW6B95-D3(BJ)": 27.2, "PBE0-D3(BJ)": 23.5, "r²SCAN-D4": 11.7}, {"member": "WOCl4 + HF → W(OH)Cl4F", "note": "Its own record has doubts.", "ωB97M-V": 79.0, "PW6B95-D3(BJ)": 74.2, "PBE0-D3(BJ)": 71.1, "r²SCAN-D4": 52.1}, {"member": "WOF4 + HF → W(OH)F5", "note": "Its own record has doubts.", "ωB97M-V": 59.0, "PW6B95-D3(BJ)": 60.2, "PBE0-D3(BJ)": 55.3, "r²SCAN-D4": 37.5}], "agreement": {"margin": 4.0, "all methods": {"on_each_member's_sign": {"agree": 9, "disagree": 0}, "on_each_pair's_order": {"agree": 31, "disagree": 1, "too_close_to_tell": 4}}, "PW6B95-D3(BJ) against ωB97M-V": {"on_each_member's_sign": {"agree": 9, "disagree": 0}, "on_each_pair's_order": {"agree": 32, "disagree": 0, "too_close_to_tell": 4}, "mean_difference": -0.911, "mean_absolute_difference_as_percent_of_the_mean_size": 3.4, "mean_absolute_difference_in_changes_between_members_as_percent_of_their_mean_size": 11.6}, "PBE0-D3(BJ) against ωB97M-V": {"on_each_member's_sign": {"agree": 9, "disagree": 0}, "on_each_pair's_order": {"agree": 32, "disagree": 0, "too_close_to_tell": 4}, "mean_difference": -5.76, "mean_absolute_difference_as_percent_of_the_mean_size": 7.5, "mean_absolute_difference_in_changes_between_members_as_percent_of_their_mean_size": 16.0}, "r²SCAN-D4 against ωB97M-V": {"on_each_member's_sign": {"agree": 9, "disagree": 0}, "on_each_pair's_order": {"agree": 31, "disagree": 1, "too_close_to_tell": 4}, "mean_difference": -23.5, "mean_absolute_difference_as_percent_of_the_mean_size": 30.4, "mean_absolute_difference_in_changes_between_members_as_percent_of_their_mean_size": 27.5}}}]}